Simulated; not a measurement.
{"formula": "Ca3La2Si4", "space_group": "Pnma", "property": "Bader charges", "method": {"name": "r²SCAN, with Bader's analysis of the density", "program": "our DFT code", "known_error": "In our tests on over 100 crystals, our DFT code's and VASP's mean charges of an element differed by 0.01 e in the median, and by about 0.3 e at most, in perchlorates, where our DFT code's match a calculation with all the electrons."}, "notes": ["Sites are numbered by element in the order of the structure's list, and are given only where an element's atoms differ by 0.05 e or more.", "A Bader charge is not an oxidation state: in a salt it's usually smaller, and in an alloy it also counts how the atoms share the space.", "Our own script averages the atoms' charges, and gives any maximum of the density on a bond between two like atoms of a non-metal or metalloid to those atoms."], "caution": "The crystal's structure or ground state is in some doubt; see the notes after the results.", "structure": {"cell": {"a": 7.629, "b": 15.378, "c": 8.042}, "sites": [["Ca", "4c", 0.1409, 0.25, -0.0023], ["Ca", "8d", 0.1835, 0.6218, 0.1814], ["La", "8d", 0.0322, 0.5997, 0.6867], ["Si", "4c", 0.0255, 0.25, 0.5907], ["Si", "4c", 0.2507, 0.25, 0.3767], ["Si", "8d", 0.1389, 0.0382, 0.9743]], "relaxed_in": "r²SCAN", "starting_structure": "a guess, made by putting other elements into another crystal's structure, and relaxing or resizing it with learned potentials"}, "values": {"mean_charges_e": {"Ca": 1.33, "La": 1.43, "Si": -1.71}, "charges_of_unlike_sites_e": {"Si1": -1.79, "Si2": -1.63, "Si3": -1.72}, "mean_basin_volumes_Å3": {"Ca": 14.8, "La": 25.6, "Si": 35.1}}, "ground_state": {"method": "r²SCAN", "program": "our DFT code", "energy_above_hull_meV_per_atom": 0, "magnetic_order": "none"}, "notes_on_the_results": {"notes": ["The remaining notes are on the crystal's structure and ground state.", "Learned potentials relaxed some other structures of this formula and put them higher, and DFT didn't calculate them, so one may still be lower.", "In r²SCAN, a gap as narrow as this crystal's is often half the real one, or less."]}, "run_times": {"this_property": ["Our DFT code, r²SCAN single point with Bader charges (36 atoms, 48 k-points): 29 s on 16 vCPUs (Intel Xeon)."]}}